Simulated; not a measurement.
{"material": "Fm-3m CaF₂(111) on I4/mmm Na₄OI₂(001)", "family": "junctions of semiconductors and insulators", "design": {"substrate": "Na4OI2", "film": "CaF2", "fit": 1}, "method": "One abrupt interface between two stoichiometric slabs in vacuum, at 0 K, with the film strained to the substrate. Indices are on the axes of each space group's standard setting. Each crystal was relaxed beforehand in r²SCAN+rVV10 in VASP. The learned potential PET-MAD ranked its faces and endings, and with D3 chose the arrangement, and but for magnetic metals and some other magnets set the film's thinning and inner displacements and each slab's far face, which DFT holds as they are. r²SCAN+rVV10 in our DFT code (PAW, 480 eV, dipole correction) relaxed up to 6 Å on each side of the interface, and the same atoms of each slab alone, for up to three pairs of endings. The values are those of the pair with the highest work of separation less the cost of its two cuts, which is the potential's less what the bare slabs gain in DFT. Band edges are those of the unstrained bulk crystals in HSE06, plus any spin–orbit shift from r²SCAN in VASP, lined up by the atoms' potentials in each slab's middle, and followed to the interface along any field there.", "check_against_measurements": {"summary": "The valence offsets were compared with published measurements on 103 pairs, whatever face was measured, and the conduction offsets on 40, many of them derived from measured gaps. They were 0.91 and 0.93 eV off (root mean square). Half of the valence offsets were within 0.38 eV, but 19 missed by over 1 eV, and the worst by 3.9 eV. Sorted afterwards, those with a face that is said to be made neutral by a partly filled plane, or with a warning of a field, did no better than predicting no change, and those with a gap of over 6 eV were about 1.2 eV off. The work and the dipole are unchecked. About a fifth of the library was added after this comparison: most of its magnets, ordered alloys and semimetals, every crystal of over 24 atoms, and those with Pr, Nd or a noble gas.", "properties": {"valence offset": {"bar": "missed, with a mean error in a change of 0.92 eV, against a bar of 0.35 and 1.76 for predicting no change", "least_change_taken_as_resolved": "0.95 eV"}, "conduction offset": {"bar": "missed, with a mean error in a change of 0.70 eV, against a bar of 0.35 and 1.42 for predicting no change", "least_change_taken_as_resolved": "0.95 eV"}}}, "known_limit": "Our DFT code often warns that a k-mesh, which is shifted off Γ, lacks the crystal's symmetry. For 107 bulk crystals with that warning, the HSE06 gaps were within 0.1 eV of VASP's. Its effect on the slabs is untested.", "warnings": ["Nothing tests how far the two crystals would react in time, or whether this interface could be grown. Other faces, endings or oxygen contents can give very different values."], "substrate": {"formula": "Na4OI2", "space_group": "I4/mmm", "lattice_lengths_A": [4.601, 4.601, 15.753], "face": "(001)", "cells_in_the_ending": 1, "outer_planes_before_relaxing": "NaI, Na₂O at 2.4 Å", "on_the_relaxed_bare_face": "each element's outermost atom lies at a depth of 0.0 Å for I, 0.2 Å for Na and 2.4 Å for O", "hse06_gap_eV": 3.72, "r2scan_rvv10_gap_without_spin_orbit_coupling_eV": 3.06, "spin_orbit_coupling_included": true, "bare_ionisation_energy_eV": 5.36, "bare_electron_affinity_eV": 1.63}, "film": {"formula": "CaF2", "space_group": "Fm-3m", "lattice_lengths_A": [5.427, 5.427, 5.427], "face": "(111)", "cells_in_the_ending": 1, "outer_planes_before_relaxing": "F, Ca at 0.8 Å, F at 1.6 Å", "on_the_relaxed_bare_face": "each element's outermost atom lies at a depth of 0.0 Å for F and 0.8 Å for Ca", "note": "The lattice lengths are the unstrained crystal's, and the bare levels the strained film's.", "hse06_gap_eV": 9.49, "r2scan_rvv10_gap_without_spin_orbit_coupling_eV": 7.94, "spin_orbit_coupling_included": false, "bare_ionisation_energy_eV": 9.69, "bare_electron_affinity_eV": 0.19}, "fit": "5 cells of CaF₂(111) on 3 of Na₄OI₂(001), with [1-21] along [1-10], in 63.5 Å² and 153 atoms; the film is strained by +1.8% and −2.1% in the plane and +0.3% along its normal", "values": {"valence_offset_eV": -4.86, "conduction_offset_eV": 0.91, "work_of_separation_J_per_m2": 0.21, "shortest_distance_across_A": 2.42, "interface_dipole_eV": -0.53, "alignment": "straddling (type I), with the lower conduction edge in Na₄OI₂ and the higher valence edge in Na₄OI₂"}, "standard_errors": {}, "definitions": {"valence_offset_eV": "The film's valence edge less the substrate's.", "conduction_offset_eV": "The film's conduction edge less the substrate's.", "work_of_separation_J_per_m2": "The energy to part the interface into two relaxed slabs, with the film still strained.", "shortest_distance_across_A": "The shortest distance between an atom of the substrate and one of the film.", "interface_dipole_eV": "How far joining raises the film's levels against the substrate's, from where a common vacuum level puts them."}, "search": ["the learned potential PET-MAD, with D3's dispersion, relaxed 32 placings, and has a work of separation of 0.34 J/m² for this one", "Na₄OI₂ ends, before relaxing and in one cell of its face, in NaI, Na₂O at 2.4 Å", "CaF₂ ends, before relaxing and in one cell of its face, in F, Ca at 0.8 Å, F at 1.6 Å"], "other_endings": [], "bonding": "shortest distance across 2.42 Å (F–Na, the film's atom first); contacts within 1.17 times their covalent radii and 0.7 Å of both atoms' shortest: F–Na 1.6 per nm² at 2.42 Å, Ca–I 1.6 per nm² at 3.44 Å", "structure": {"cell_A": [[4.601, 4.601, 0.0], [-9.203, 4.601, 0.0], [0.0, 0.0, 53.76]], "symbols": "I Na Na Na O Na I I Na Na Na O Na I I Na Na Na O Na I I Na Na Na O Na I I Na Na Na O Na I I Na Na Na O Na I I Na Na Na O Na I I Na Na Na O Na I I Na Na Na O Na I F Ca F F Ca F F Ca F F Ca F F Ca F F Ca F F Ca F F Ca F F Ca F F Ca F F Ca F F Ca F F Ca F F Ca F F Ca F F Ca F F Ca F F Ca F F Ca F F Ca F F Ca F F Ca F F Ca F F Ca F F Ca F F Ca F F Ca F F Ca F F Ca F F Ca F", "substrate_atoms": 63, "positions_from_the_learned_potential_A": [[-2.3, 6.9, 6.64], [-4.6, 4.6, 6.84], [-2.29, 4.61, 9.07], [-4.61, 6.9, 9.07], [-4.6, 4.6, 9.07], [-4.6, 4.6, 11.32], [-2.3, 6.9, 11.47], [-4.6, 4.6, 14.54], [-2.3, 6.9, 14.68], [-4.6, 6.9, 16.94], [-2.3, 4.6, 16.94], [-2.3, 6.9, 16.94], [-2.3, 6.9, 19.2], [-4.6, 4.6, 19.34], [-2.3, 6.9, 22.41], [-4.6, 4.6, 22.56], [-2.3, 4.61, 24.82], [-4.6, 6.91, 24.84], [-4.59, 4.6, 24.81], [-4.52, 4.56, 27.15], [-2.27, 6.89, 27.03], [2.3, 2.3, 6.64], [-4.6, 9.2, 6.84], [-6.9, 4.61, 9.07], [-0.01, 2.3, 9.07], [-9.2, 4.6, 9.07], [0.0, 0.0, 11.32], [2.3, 2.3, 11.47], [0.0, 0.0, 14.54], [2.3, 2.3, 14.68], [-0.0, 2.3, 16.94], [-6.9, 4.6, 16.94], [2.3, 2.3, 16.94], [2.3, 2.3, 19.2], [0.0, 0.0, 19.34], [2.3, 2.3, 22.41], [0.0, 0.0, 22.56], [-6.9, 4.61, 24.84], [-0.01, 2.31, 24.81], [-0.01, 0.01, 24.81], [-0.05, 0.09, 27.14], [2.27, 2.33, 27.03], [-2.3, 2.3, 6.64], [0.0, 4.6, 6.84], [2.31, 4.61, 9.07], [-0.01, 6.9, 9.07], [0.0, 4.6, 9.07], [-0.0, 4.6, 11.32], [-2.3, 2.3, 11.47], [-0.0, 4.6, 14.54], [-2.3, 2.3, 14.68], [-4.6, 2.3, 16.94], [2.3, 4.6, 16.94], [-2.3, 2.3, 16.94], [-2.3, 2.3, 19.2], [-0.0, 4.6, 19.34], [-2.3, 2.3, 22.41], [0.0, 4.6, 22.56], [2.29, 4.6, 24.82], [-0.01, 6.9, 24.82], [-0.01, 4.6, 24.79], [-0.01, 4.6, 27.11], [-2.32, 2.3, 27.12], [0.56, 2.44, 47.12], [-0.06, 4.59, 46.3], [2.08, 3.97, 45.51], [-0.04, 4.61, 43.97], [2.1, 3.99, 43.18], [0.56, 2.45, 42.38], [2.13, 4.02, 40.82], [0.59, 2.48, 40.03], [-0.03, 4.62, 39.24], [0.6, 2.49, 37.67], [-0.02, 4.63, 36.88], [2.11, 4.0, 36.09], [0.01, 4.66, 34.5], [2.12, 4.04, 33.75], [0.56, 2.56, 32.87], [2.15, 4.11, 31.29], [0.65, 2.46, 30.56], [0.03, 4.66, 29.48], [-2.2, 5.2, 47.12], [-2.82, 7.35, 46.3], [-0.68, 6.73, 45.51], [-2.8, 7.37, 43.97], [-0.66, 6.75, 43.18], [-2.2, 5.21, 42.38], [-0.63, 6.78, 40.82], [-2.17, 5.24, 40.03], [-2.79, 7.38, 39.24], [-2.16, 5.25, 37.67], [-2.78, 7.39, 36.88], [-0.65, 6.76, 36.09], [-2.76, 7.38, 34.5], [-0.6, 6.77, 33.74], [-2.09, 5.22, 32.86], [-0.51, 6.8, 31.27], [-2.18, 5.3, 30.54], [-2.8, 7.47, 29.99], [1.48, 6.12, 47.12], [-3.74, 3.67, 46.3], [-1.6, 3.05, 45.51], [-3.72, 3.69, 43.97], [-1.58, 3.07, 43.18], [1.48, 6.13, 42.38], [-1.55, 3.1, 40.82], [-3.09, 1.56, 40.03], [-3.71, 3.7, 39.24], [-3.08, 1.57, 37.67], [-3.7, 3.71, 36.88], [-1.57, 3.08, 36.09], [-3.66, 3.72, 34.49], [-1.54, 3.11, 33.73], [-3.06, 1.59, 32.85], [-1.55, 3.1, 31.13], [-3.06, 1.55, 30.47], [-3.88, 4.05, 29.48], [-4.97, 7.96, 47.12], [-0.98, 0.91, 46.3], [-8.04, 4.89, 45.51], [-0.96, 0.93, 43.97], [-8.02, 4.91, 43.18], [-4.96, 7.97, 42.38], [-7.99, 4.94, 40.82], [-4.93, 8.0, 40.03], [-0.95, 0.94, 39.24], [-4.92, 8.01, 37.67], [-0.94, 0.95, 36.88], [-8.01, 4.92, 36.09], [-0.93, 0.99, 34.49], [-8.0, 4.94, 33.79], [-4.96, 8.0, 32.99], [-8.0, 5.0, 31.48], [-4.88, 8.0, 30.73], [-0.64, 0.77, 29.53], [-5.89, 4.28, 47.12], [-6.5, 6.43, 46.3], [-4.36, 5.81, 45.51], [-6.48, 6.45, 43.97], [-4.34, 5.83, 43.18], [-5.88, 4.29, 42.38], [-4.31, 5.86, 40.82], [-5.85, 4.32, 40.03], [-6.47, 6.46, 39.24], [-5.84, 4.33, 37.67], [-6.46, 6.47, 36.88], [-4.33, 5.84, 36.09], [-6.47, 6.49, 34.5], [-4.3, 5.85, 33.79], [-5.84, 4.29, 32.98], [-4.25, 5.84, 31.49], [-5.84, 4.36, 30.72], [-6.39, 6.45, 30.0]], "relaxed_positions_A": [[-2.3, 6.9, 6.64], [-4.6, 4.6, 6.84], [-2.29, 4.61, 9.07], [-4.61, 6.9, 9.07], [-4.6, 4.6, 9.07], [-4.6, 4.6, 11.32], [-2.3, 6.9, 11.47], [-4.6, 4.6, 14.54], [-2.3, 6.9, 14.68], [-4.6, 6.9, 16.94], [-2.3, 4.6, 16.94], [-2.3, 6.9, 16.94], [-2.3, 6.9, 19.2], [-4.6, 4.6, 19.34], [-2.3, 6.9, 22.41], [-4.6, 4.6, 22.56], [-2.3, 4.61, 24.8], [-4.6, 6.9, 24.83], [-4.6, 4.6, 24.83], [-4.51, 4.54, 27.11], [-2.27, 6.87, 27.13], [2.3, 2.3, 6.64], [-4.6, 9.2, 6.84], [-6.9, 4.61, 9.07], [-0.01, 2.3, 9.07], [-9.2, 4.6, 9.07], [0.0, 0.0, 11.32], [2.3, 2.3, 11.47], [0.0, 0.0, 14.54], [2.3, 2.3, 14.68], [0.0, 2.3, 16.94], [-6.9, 4.6, 16.94], [2.3, 2.3, 16.94], [2.3, 2.3, 19.2], [0.0, 0.0, 19.34], [2.3, 2.3, 22.41], [0.0, 0.0, 22.56], [-6.9, 4.6, 24.83], [0.01, 2.31, 24.79], [-0.0, 0.0, 24.82], [-0.06, 0.09, 27.09], [2.27, 2.33, 27.13], [-2.3, 2.3, 6.64], [0.0, 4.6, 6.84], [2.31, 4.61, 9.07], [-0.01, 6.9, 9.07], [0.0, 4.6, 9.07], [0.0, 4.6, 11.32], [-2.3, 2.3, 11.47], [0.0, 4.6, 14.54], [-2.3, 2.3, 14.68], [-4.6, 2.3, 16.94], [2.3, 4.6, 16.94], [-2.3, 2.3, 16.94], [-2.3, 2.3, 19.2], [0.0, 4.6, 19.34], [-2.3, 2.3, 22.41], [0.0, 4.6, 22.56], [2.29, 4.6, 24.8], [-0.0, 6.9, 24.8], [-0.0, 4.6, 24.82], [-0.0, 4.6, 27.12], [-2.31, 2.29, 27.16], [0.56, 2.44, 47.11], [-0.05, 4.59, 46.29], [2.09, 3.97, 45.5], [-0.03, 4.61, 43.96], [2.11, 3.99, 43.17], [0.57, 2.45, 42.37], [2.14, 4.02, 40.81], [0.6, 2.48, 40.02], [-0.03, 4.62, 39.23], [0.61, 2.49, 37.66], [-0.02, 4.63, 36.87], [2.12, 4.0, 36.08], [0.01, 4.66, 34.53], [2.12, 4.05, 33.73], [0.58, 2.55, 32.91], [2.12, 4.14, 31.35], [0.65, 2.49, 30.56], [0.03, 4.66, 29.54], [-2.2, 5.2, 47.11], [-2.81, 7.35, 46.29], [-0.67, 6.73, 45.5], [-2.79, 7.37, 43.96], [-0.65, 6.75, 43.17], [-2.19, 5.21, 42.37], [-0.62, 6.78, 40.81], [-2.16, 5.24, 40.02], [-2.79, 7.38, 39.23], [-2.15, 5.25, 37.66], [-2.78, 7.39, 36.87], [-0.64, 6.77, 36.08], [-2.75, 7.39, 34.52], [-0.59, 6.77, 33.72], [-2.09, 5.23, 32.9], [-0.5, 6.77, 31.33], [-2.16, 5.3, 30.55], [-2.8, 7.47, 30.11], [1.48, 6.12, 47.11], [-3.73, 3.67, 46.29], [-1.59, 3.05, 45.5], [-3.71, 3.69, 43.96], [-1.57, 3.07, 43.17], [1.49, 6.13, 42.37], [-1.54, 3.1, 40.81], [-3.08, 1.56, 40.02], [-3.71, 3.7, 39.23], [-3.07, 1.57, 37.66], [-3.7, 3.71, 36.87], [-1.56, 3.08, 36.08], [-3.66, 3.73, 34.52], [-1.53, 3.11, 33.71], [-3.05, 1.6, 32.9], [-1.53, 3.12, 31.23], [-3.04, 1.59, 30.45], [-3.83, 3.96, 29.62], [-4.96, 7.96, 47.11], [-0.97, 0.91, 46.29], [-8.03, 4.89, 45.5], [-0.95, 0.93, 43.96], [-8.02, 4.91, 43.17], [-4.95, 7.97, 42.37], [-7.98, 4.94, 40.81], [-4.92, 8.0, 40.02], [-0.95, 0.94, 39.23], [-4.92, 8.01, 37.66], [-0.94, 0.95, 36.87], [-8.0, 4.92, 36.08], [-0.92, 0.99, 34.52], [-7.99, 4.96, 33.77], [-4.96, 8.0, 33.01], [-8.01, 5.01, 31.51], [-4.89, 8.02, 30.74], [-0.71, 0.82, 29.66], [-5.88, 4.28, 47.11], [-6.49, 6.43, 46.29], [-4.35, 5.81, 45.5], [-6.47, 6.45, 43.96], [-4.33, 5.83, 43.17], [-5.87, 4.29, 42.37], [-4.3, 5.86, 40.81], [-5.84, 4.32, 40.02], [-6.47, 6.46, 39.23], [-5.84, 4.33, 37.66], [-6.46, 6.47, 36.87], [-4.32, 5.85, 36.08], [-6.46, 6.49, 34.52], [-4.29, 5.86, 33.77], [-5.84, 4.29, 33.01], [-4.24, 5.83, 31.51], [-5.83, 4.35, 30.73], [-6.39, 6.46, 30.12]], "largest_force_eV_per_A": 0.077}, "run_times": ["structure search with the learned potential PET-MAD and D3 (153 atoms): 253 s on 16 vCPUs (AMD EPYC).", "r²SCAN+rVV10 potentials and edges of a bulk crystal in our DFT code, 2 runs (3 to 7 atoms): 6 to 9 s each on 16 vCPUs (Intel Xeon).", "HSE06 band edges of a bulk crystal in our DFT code, 2 runs (3 to 7 atoms): 5 to 10 s each on 16 vCPUs (AMD EPYC, Intel Xeon).", "r²SCAN+rVV10 relaxation of a slab in our DFT code, 3 runs (63 to 153 atoms): 39 to 960 s each on 16 vCPUs (AMD EPYC, Intel Xeon).", "r²SCAN+rVV10 single point of a slab in our DFT code, 3 runs (63 to 153 atoms): 28 to 146 s each on 16 vCPUs (AMD EPYC, Intel Xeon)."]}